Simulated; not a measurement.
{"material": "Fm-3m BaO(100) on F-43m AlAs(110)", "family": "junctions of semiconductors and insulators", "design": {"substrate": "AlAs", "film": "BaO", "fit": 1}, "method": "One abrupt interface between two stoichiometric slabs in vacuum, at 0 K, with the film strained to the substrate. Indices are on the axes of each space group's standard setting. Each crystal was relaxed beforehand in r²SCAN+rVV10 in VASP. The learned potential PET-MAD ranked its faces and endings, and with D3 chose the arrangement, and but for magnetic metals and some other magnets set the film's thinning and inner displacements and each slab's far face, which DFT holds as they are. r²SCAN+rVV10 in our DFT code (PAW, 480 eV, dipole correction) relaxed up to 6 Å on each side of the interface, and the same atoms of each slab alone, for up to three pairs of endings. The values are those of the pair with the highest work of separation less the cost of its two cuts, which is the potential's less what the bare slabs gain in DFT. Band edges are those of the unstrained bulk crystals in HSE06, plus any spin–orbit shift from r²SCAN in VASP, lined up by the atoms' potentials in each slab's middle, and followed to the interface along any field there.", "check_against_measurements": {"summary": "The valence offsets were compared with published measurements on 103 pairs, whatever face was measured, and the conduction offsets on 40, many of them derived from measured gaps. They were 0.91 and 0.93 eV off (root mean square). Half of the valence offsets were within 0.38 eV, but 19 missed by over 1 eV, and the worst by 3.9 eV. Sorted afterwards, those with a face that is said to be made neutral by a partly filled plane, or with a warning of a field, did no better than predicting no change, and those with a gap of over 6 eV were about 1.2 eV off. The work and the dipole are unchecked. About a fifth of the library was added after this comparison: most of its magnets, ordered alloys and semimetals, every crystal of over 24 atoms, and those with Pr, Nd or a noble gas.", "properties": {"valence offset": {"bar": "missed, with a mean error in a change of 0.92 eV, against a bar of 0.35 and 1.76 for predicting no change", "least_change_taken_as_resolved": "0.95 eV"}, "conduction offset": {"bar": "missed, with a mean error in a change of 0.70 eV, against a bar of 0.35 and 1.42 for predicting no change", "least_change_taken_as_resolved": "0.95 eV"}}}, "known_limit": "Our DFT code often warns that a k-mesh, which is shifted off Γ, lacks the crystal's symmetry. For 107 bulk crystals with that warning, the HSE06 gaps were within 0.1 eV of VASP's. Its effect on the slabs is untested.", "warnings": ["Nothing tests how far the two crystals would react in time, or whether this interface could be grown. Other faces, endings or oxygen contents can give very different values."], "substrate": {"formula": "AlAs", "space_group": "F-43m", "lattice_lengths_A": [5.667, 5.667, 5.667], "face": "(110)", "cells_in_the_ending": 1, "outer_planes_before_relaxing": "AlAs, AlAs at 2.0 Å", "on_the_relaxed_bare_face": "each element's outermost atom lies at a depth of 0.0 Å for As and 0.7 Å for Al", "hse06_gap_eV": 1.98, "r2scan_rvv10_gap_without_spin_orbit_coupling_eV": 1.76, "spin_orbit_coupling_included": true, "bare_ionisation_energy_eV": 5.76, "bare_electron_affinity_eV": 3.78}, "film": {"formula": "BaO", "space_group": "Fm-3m", "lattice_lengths_A": [5.516, 5.516, 5.516], "face": "(100)", "cells_in_the_ending": 1, "outer_planes_before_relaxing": "BaO, BaO at 2.8 Å", "on_the_relaxed_bare_face": "each element's outermost atom lies at a depth of 0.0 Å for Ba and 0.1 Å for O", "note": "The lattice lengths are the unstrained crystal's, and the bare levels the strained film's.", "hse06_gap_eV": 3.23, "r2scan_rvv10_gap_without_spin_orbit_coupling_eV": 2.27, "spin_orbit_coupling_included": true, "bare_ionisation_energy_eV": 4.05, "bare_electron_affinity_eV": 0.83}, "fit": "3 cells of BaO(100) on 2 of AlAs(110), with [011] along [1-10], in 45.4 Å² and 78 atoms; the film is strained by +2.7% and −3.1% in the plane and +0.3% along its normal", "values": {"valence_offset_eV": -1.36, "conduction_offset_eV": -0.12, "work_of_separation_J_per_m2": 0.98, "shortest_distance_across_A": 1.77, "interface_dipole_eV": -3.07, "alignment": "between types I and II, as the two conduction edges are nearly level"}, "standard_errors": {}, "definitions": {"valence_offset_eV": "The film's valence edge less the substrate's.", "conduction_offset_eV": "The film's conduction edge less the substrate's.", "work_of_separation_J_per_m2": "The energy to part the interface into two relaxed slabs, with the film still strained.", "shortest_distance_across_A": "The shortest distance between an atom of the substrate and one of the film.", "interface_dipole_eV": "How far joining raises the film's levels against the substrate's, from where a common vacuum level puts them."}, "search": ["the learned potential PET-MAD, with D3's dispersion, relaxed 32 placings, and has a work of separation of 0.98 J/m² for this one", "AlAs ends, before relaxing and in one cell of its face, in AlAs, AlAs at 2.0 Å", "BaO ends, before relaxing and in one cell of its face, in BaO, BaO at 2.8 Å"], "other_endings": [], "bonding": "shortest distance across 1.77 Å (O–Al, the film's atom first); contacts within 1.17 times their covalent radii and 0.7 Å of both atoms' shortest: O–Al 2.2 per nm² at 1.77 Å, Ba–As 6.6 per nm² at 3.10–3.38 Å", "structure": {"cell_A": [[4.007, 0.0, 0.0], [0.0, 11.334, 0.0], [0.0, 0.0, 50.4]], "symbols": "Al As Al As Al As Al As Al As Al As Al As Al As Al As Al As Al As Al As Al As Al As Al As Al As Al As Al As Ba O Ba O Ba O Ba O Ba O Ba O Ba O Ba O Ba O Ba O Ba O Ba O Ba O Ba O Ba O Ba O Ba O Ba O Ba O Ba O Ba O", "substrate_atoms": 36, "positions_from_the_learned_potential_A": [[4.0, 10.91, 7.94], [2.0, 4.08, 7.26], [2.0, 2.85, 9.39], [4.01, 1.43, 9.5], [0.0, 11.32, 11.5], [2.0, 4.22, 11.46], [2.0, 2.83, 13.49], [0.0, 1.42, 13.49], [0.0, 0.0, 15.49], [2.0, 4.25, 15.49], [2.0, 2.83, 17.49], [0.0, 1.42, 17.49], [4.01, 11.27, 19.41], [2.0, 4.32, 19.44], [2.0, 2.93, 21.42], [4.0, 1.52, 21.28], [4.0, 11.05, 22.78], [2.0, 3.98, 23.51], [4.0, 5.24, 7.94], [2.0, 9.75, 7.26], [2.0, 8.52, 9.39], [4.01, 7.09, 9.5], [0.0, 5.65, 11.5], [2.0, 9.89, 11.46], [2.0, 8.5, 13.49], [0.0, 7.08, 13.49], [0.0, 5.67, 15.49], [2.0, 9.92, 15.49], [2.0, 8.5, 17.49], [0.0, 7.08, 17.49], [0.0, 5.73, 19.58], [2.0, 9.85, 19.53], [2.0, 8.38, 21.55], [4.01, 6.98, 21.75], [4.0, 5.36, 23.85], [2.0, 9.94, 23.52], [2.02, 7.65, 43.14], [0.01, 9.53, 42.99], [0.02, 9.54, 40.4], [2.01, 7.66, 40.47], [2.02, 7.65, 37.62], [0.01, 9.54, 37.62], [0.01, 9.54, 34.86], [2.02, 7.65, 34.86], [2.02, 7.65, 32.09], [0.01, 9.54, 32.09], [0.02, 9.51, 29.25], [2.01, 7.54, 29.14], [2.01, 0.17, 26.5], [0.01, 9.6, 26.74], [2.02, 3.87, 43.14], [0.01, 5.75, 42.99], [0.02, 5.77, 40.4], [2.01, 3.88, 40.47], [2.02, 3.87, 37.62], [0.01, 5.76, 37.62], [0.01, 5.76, 34.86], [2.02, 3.87, 34.86], [2.02, 3.87, 32.09], [0.01, 5.76, 32.09], [0.01, 5.78, 29.4], [2.01, 3.98, 29.33], [2.01, 7.85, 26.18], [4.0, 5.99, 25.51], [2.02, 0.09, 43.14], [0.01, 1.98, 42.99], [0.02, 1.99, 40.4], [2.01, 0.1, 40.47], [2.02, 0.09, 37.62], [0.01, 1.98, 37.62], [0.01, 1.98, 34.86], [2.02, 0.09, 34.86], [2.02, 0.09, 32.09], [0.01, 1.98, 32.09], [0.01, 1.93, 29.38], [2.01, 0.1, 29.28], [2.04, 3.78, 26.61], [0.02, 2.13, 26.84]], "relaxed_positions_A": [[4.0, 10.91, 7.94], [2.0, 4.08, 7.26], [2.0, 2.85, 9.39], [4.01, 1.43, 9.5], [0.0, 11.32, 11.5], [2.0, 4.22, 11.46], [2.0, 2.83, 13.49], [0.0, 1.42, 13.49], [0.0, 0.0, 15.49], [2.0, 4.25, 15.49], [2.0, 2.83, 17.49], [0.0, 1.42, 17.49], [4.01, 11.28, 19.43], [2.0, 4.32, 19.45], [2.0, 2.92, 21.44], [4.01, 1.51, 21.32], [4.01, 11.05, 22.85], [2.0, 4.03, 23.52], [4.0, 5.24, 7.94], [2.0, 9.75, 7.26], [2.0, 8.52, 9.39], [4.01, 7.09, 9.5], [0.0, 5.65, 11.5], [2.0, 9.89, 11.46], [2.0, 8.5, 13.49], [0.0, 7.08, 13.49], [0.0, 5.67, 15.49], [2.0, 9.92, 15.49], [2.0, 8.5, 17.49], [0.0, 7.08, 17.49], [0.0, 5.73, 19.58], [2.0, 9.85, 19.53], [2.0, 8.4, 21.55], [4.01, 6.99, 21.76], [4.01, 5.39, 23.88], [2.0, 9.92, 23.55], [2.01, 7.64, 43.15], [0.0, 9.53, 43.01], [0.01, 9.54, 40.42], [2.0, 7.65, 40.48], [2.01, 7.64, 37.64], [0.01, 9.53, 37.64], [0.01, 9.53, 34.88], [2.01, 7.64, 34.88], [2.01, 7.64, 32.11], [0.01, 9.53, 32.11], [0.01, 9.49, 29.29], [2.01, 7.53, 29.25], [2.01, 0.13, 26.55], [0.01, 9.59, 26.79], [2.01, 3.87, 43.15], [0.0, 5.75, 43.01], [0.01, 5.76, 40.42], [2.0, 3.87, 40.48], [2.01, 3.87, 37.64], [0.01, 5.75, 37.64], [0.01, 5.75, 34.88], [2.01, 3.87, 34.88], [2.01, 3.87, 32.11], [0.01, 5.75, 32.11], [0.01, 5.77, 29.39], [2.01, 3.96, 29.36], [2.01, 7.83, 26.17], [4.01, 6.01, 25.54], [2.01, 0.09, 43.15], [0.0, 1.97, 43.01], [0.01, 1.98, 40.42], [2.0, 0.09, 40.48], [2.01, 0.09, 37.64], [0.01, 1.98, 37.64], [0.01, 1.98, 34.88], [2.01, 0.09, 34.88], [2.01, 0.09, 32.11], [0.01, 1.98, 32.11], [0.01, 1.93, 29.4], [2.01, 0.08, 29.32], [2.02, 3.77, 26.61], [0.01, 2.12, 26.88]], "largest_force_eV_per_A": 0.073}, "run_times": ["structure search with the learned potential PET-MAD and D3 (78 atoms): 127 s on 16 vCPUs (Intel Xeon).", "r²SCAN+rVV10 potentials and edges of a bulk crystal in our DFT code, 2 runs (2 atoms): 4 s each on 16 vCPUs (AMD EPYC).", "HSE06 band edges of a bulk crystal in our DFT code, 2 runs (2 atoms): 5 to 6 s each on 16 vCPUs (AMD EPYC).", "r²SCAN+rVV10 relaxation of a slab in our DFT code, 3 runs (36 to 78 atoms): 28 to 429 s each on 16 vCPUs (AMD EPYC, Intel Xeon).", "r²SCAN+rVV10 single point of a slab in our DFT code, 3 runs (36 to 78 atoms): 9 to 109 s each on 16 vCPUs (AMD EPYC, Intel Xeon)."]}